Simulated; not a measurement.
{"series": "Adsorption of the disubstituted silanes, SiH2X2, on fluorinated α-Al₂O₃(0001), with 15.3 bridging F per nm²", "what_changes": "the group X", "about": "These values are gathered from the members' own records, and the series may have further members that aren't given here. A pair of members is compared in the methods that have both. The methods disagree on it if two put it in opposite orders, each by more than any stated margin, and it's otherwise too close to tell if one is within that margin. Signs are counted likewise. A percentage is null where the mean size is within the margin. Agreement between methods doesn't show that they're right.", "quantities": [{"quantity": "adsorption energy, in eV", "methods_and_checks": ["Plane-wave PAW DFT, with one adsorbate in a periodic slab's cell. A learned potential proposed the poses, r²SCAN+rVV10 relaxed the best, and the other functionals took its lowest structure, which they relaxed again on metals and left as it was elsewhere, so another form may be lower in them. Each value is for the lowest structure found in which the adsorbate stays whole, counted from the clean slab and the free adsorbate, and is negative for binding. A member that reacted in every start, or in effect in its lowest structure, is missing. Reactions weren't searched for and no barrier was calculated, so a member with no remark on a lower product may be only metastable too. Members can also differ in their cell, as each one's coverage shows, and unlike surfaces in their slab's thickness and in how fully they're ended."], "members": [{"member": "SiH2Cl2", "note": "0.7 per nm²; no bond to the surface; its class is unchecked against measurements", "r²SCAN+rVV10": -0.27, "rev-vdW-DF2": -0.24, "RPBE-D3": -0.28, "HSE06-D3": -0.38, "ωB97M-V": -0.3}, {"member": "SiH2I2", "note": "0.7 per nm²; no bond to the surface; its class is unchecked against measurements", "r²SCAN+rVV10": -0.34, "rev-vdW-DF2": -0.3, "RPBE-D3": -0.38, "HSE06-D3": -0.54, "ωB97M-V": -0.39}, {"member": "SiH2(NMe2)2", "note": "0.7 per nm²; no bond to the surface; its class is unchecked against measurements", "r²SCAN+rVV10": -0.4, "rev-vdW-DF2": -0.35, "RPBE-D3": -0.41, "HSE06-D3": -0.49, "ωB97M-V": -0.46}, {"member": "SiH2(NEt2)2", "note": "0.7 per nm²; no bond to the surface; its class is unchecked against measurements", "r²SCAN+rVV10": -0.55, "rev-vdW-DF2": -0.48, "RPBE-D3": -0.57, "HSE06-D3": -0.68, "ωB97M-V": -0.61}, {"member": "SiH2(NHtBu)2", "note": "0.7 per nm²; no bond to the surface; its class is unchecked against measurements", "r²SCAN+rVV10": -0.55, "rev-vdW-DF2": -0.47, "RPBE-D3": -0.56, "HSE06-D3": -0.68, "ωB97M-V": -0.62}], "agreement": {"margin": 0.05, "all methods": {"on_each_member's_sign": {"agree": 5, "disagree": 0}, "on_each_pair's_order": {"agree": 8, "disagree": 0, "too_close_to_tell": 2}}, "rev-vdW-DF2 against r²SCAN+rVV10": {"on_each_member's_sign": {"agree": 5, "disagree": 0}, "on_each_pair's_order": {"agree": 8, "disagree": 0, "too_close_to_tell": 2}, "mean_difference": 0.054, "mean_absolute_difference_as_percent_of_the_mean_size": 12.8, "mean_absolute_difference_in_changes_between_members_as_percent_of_their_mean_size": 16.9}, "RPBE-D3 against r²SCAN+rVV10": {"on_each_member's_sign": {"agree": 5, "disagree": 0}, "on_each_pair's_order": {"agree": 8, "disagree": 0, "too_close_to_tell": 2}, "mean_difference": -0.018, "mean_absolute_difference_as_percent_of_the_mean_size": 4.3, "mean_absolute_difference_in_changes_between_members_as_percent_of_their_mean_size": 9.1}, "HSE06-D3 against r²SCAN+rVV10": {"on_each_member's_sign": {"agree": 5, "disagree": 0}, "on_each_pair's_order": {"agree": 8, "disagree": 0, "too_close_to_tell": 2}, "mean_difference": -0.132, "mean_absolute_difference_as_percent_of_the_mean_size": 31.3, "mean_absolute_difference_in_changes_between_members_as_percent_of_their_mean_size": 31.2}, "ωB97M-V against r²SCAN+rVV10": {"on_each_member's_sign": {"agree": 5, "disagree": 0}, "on_each_pair's_order": {"agree": 9, "disagree": 0, "too_close_to_tell": 1}, "mean_difference": -0.054, "mean_absolute_difference_as_percent_of_the_mean_size": 12.8, "mean_absolute_difference_in_changes_between_members_as_percent_of_their_mean_size": 11.7}}}]}